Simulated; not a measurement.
{"series": "Paramagnetic C on a site of O, at the charge +1, with S = 1/2", "what_changes": "the host or the site, and with them perhaps the atom that holds the spin", "about": "These values are gathered from the members' own records, and the series may have further members that aren't given here. A pair of members is compared in the methods that have both. The methods disagree on it if two put it in opposite orders, each by more than any stated margin, and it's otherwise too close to tell if one is within that margin. Signs are counted likewise. A percentage is null where the mean size is within the margin. Agreement between methods doesn't show that they're right.", "quantities": [{"quantity": "the isotropic hyperfine coupling of ¹³C, in MHz", "methods_and_checks": ["These are calculated by DFT in VASP, in HSE06, a dielectric-dependent PBE0, r²SCAN and PBEsol, all at HSE06's static structure, with no spin–orbit coupling. Even in the hybrids, a small isotropic part can be off by tens of per cent or more for that reason, as each record's tests on radicals show. Each cell has one k-point. For the same spin density a coupling goes as 1/S. Against measured couplings, HSE06's median error in size was 7% for nuclei other than transition-metal guests' own, which passed our check, and 39% for those, which missed it: d³ and d⁵ ions were too small, and the d⁷ and d⁸ ions of Co, Ni and Cu too large."], "members": [{"member": "C_O(+1) in Hf₀.₅Zr₀.₅O₂ in hafnia's polar orthorhombic form, with Hf and Zr in alternate (001) planes", "note": "on site 4 of O's 4 kinds (2 Hf and 2 Zr at a mean 2.19 Å in the crystal); a small coupling of Zr is rough; never the lowest charge", "HSE06": 54.4, "DD-PBE0": 51.2}, {"member": "C_O(+1) in monoclinic HfO₂", "note": "on site 2 of O's 2 kinds (3 Hf at a mean 2.08 Å in the crystal)", "HSE06": 89.1, "DD-PBE0": 87.1}, {"member": "C_O(+1) in monoclinic ZrO₂", "note": "on site 2 of O's 2 kinds (3 Zr at a mean 2.09 Å in the crystal); a small coupling of Zr is rough; never the lowest charge", "HSE06": 57.3, "DD-PBE0": 53.9}, {"member": "C_O(+1) in polar orthorhombic HfO₂", "note": "on site 2 of O's 2 kinds (4 Hf at a mean 2.18 Å in the crystal); its own record has a further note", "HSE06": 55.1, "DD-PBE0": 52.5}, {"member": "C_O(+1) in α-Al₂O₃", "note": "never the lowest charge", "HSE06": 57.9, "DD-PBE0": 61.2}, {"member": "C_O(+1) in α-quartz SiO₂", "note": "never the lowest charge", "HSE06": 109.0, "DD-PBE0": 126.0}, {"member": "C_O(+1) in β-Ga₂O₃", "note": "on site 3 of O's 3 kinds (3 Ga at a mean 1.87 Å in the crystal); never the lowest charge", "HSE06": 86.1, "DD-PBE0": 86.5}]}, {"quantity": "the net spin in the space that is nearer to the guest than to any other atom, in electrons", "methods_and_checks": ["These are calculated by DFT in VASP, in HSE06, a dielectric-dependent PBE0, r²SCAN and PBEsol, all at HSE06's static structure, with no spin–orbit coupling. Even in the hybrids, a small isotropic part can be off by tens of per cent or more for that reason, as each record's tests on radicals show. Each cell has one k-point. For the same spin density a coupling goes as 1/S. Against measured couplings, HSE06's median error in size was 7% for nuclei other than transition-metal guests' own, which passed our check, and 39% for those, which missed it: d³ and d⁵ ions were too small, and the d⁷ and d⁸ ions of Co, Ni and Cu too large."], "members": [{"member": "C_O(+1) in Hf₀.₅Zr₀.₅O₂ in hafnia's polar orthorhombic form, with Hf and Zr in alternate (001) planes", "note": "on site 4 of O's 4 kinds (2 Hf and 2 Zr at a mean 2.19 Å in the crystal); a small coupling of Zr is rough; never the lowest charge", "HSE06": 0.644, "DD-PBE0": 0.636, "r²SCAN": 0.638, "PBEsol": 0.581}, {"member": "C_O(+1) in monoclinic HfO₂", "note": "on site 2 of O's 2 kinds (3 Hf at a mean 2.08 Å in the crystal)", "HSE06": 0.723, "DD-PBE0": 0.719, "r²SCAN": 0.718, "PBEsol": 0.661}, {"member": "C_O(+1) in monoclinic ZrO₂", "note": "on site 2 of O's 2 kinds (3 Zr at a mean 2.09 Å in the crystal); a small coupling of Zr is rough; never the lowest charge", "HSE06": 0.624, "DD-PBE0": 0.616, "r²SCAN": 0.621, "PBEsol": 0.563}, {"member": "C_O(+1) in polar orthorhombic HfO₂", "note": "on site 2 of O's 2 kinds (4 Hf at a mean 2.18 Å in the crystal); its own record has a further note", "HSE06": 0.647, "DD-PBE0": 0.641, "r²SCAN": 0.641, "PBEsol": 0.586}, {"member": "C_O(+1) in α-Al₂O₃", "note": "never the lowest charge", "HSE06": 0.68, "DD-PBE0": 0.691, "r²SCAN": 0.675, "PBEsol": 0.634}, {"member": "C_O(+1) in α-quartz SiO₂", "note": "never the lowest charge", "HSE06": 0.723, "DD-PBE0": 0.747, "r²SCAN": 0.722, "PBEsol": 0.671}, {"member": "C_O(+1) in β-Ga₂O₃", "note": "on site 3 of O's 3 kinds (3 Ga at a mean 1.87 Å in the crystal); never the lowest charge", "HSE06": 0.609, "DD-PBE0": 0.613, "r²SCAN": 0.599, "PBEsol": 0.542}], "agreement": {"margin": 0.02, "all methods": {"on_each_member's_sign": {"agree": 7, "disagree": 0}, "on_each_pair's_order": {"agree": 16, "disagree": 0, "too_close_to_tell": 5}}, "DD-PBE0 against HSE06": {"on_each_member's_sign": {"agree": 7, "disagree": 0}, "on_each_pair's_order": {"agree": 17, "disagree": 0, "too_close_to_tell": 4}, "mean_difference": 0.00186, "mean_absolute_difference_as_percent_of_the_mean_size": 1.4, "mean_absolute_difference_in_changes_between_members_as_percent_of_their_mean_size": 25.0}, "r²SCAN against HSE06": {"on_each_member's_sign": {"agree": 7, "disagree": 0}, "on_each_pair's_order": {"agree": 16, "disagree": 0, "too_close_to_tell": 5}, "mean_difference": -0.00514, "mean_absolute_difference_as_percent_of_the_mean_size": 0.8, "mean_absolute_difference_in_changes_between_members_as_percent_of_their_mean_size": 5.9}, "PBEsol against HSE06": {"on_each_member's_sign": {"agree": 7, "disagree": 0}, "on_each_pair's_order": {"agree": 17, "disagree": 0, "too_close_to_tell": 4}, "mean_difference": -0.0589, "mean_absolute_difference_as_percent_of_the_mean_size": 8.9, "mean_absolute_difference_in_changes_between_members_as_percent_of_their_mean_size": 14.9}}}]}